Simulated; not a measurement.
{"title": "A molecule breaks one of a surface atom's bonds (the etchant: HCl; the proton's relay: H₂O; the surface: β-Si₃N₄(0001) with 6.0 NH₂ and 6.0 NH per nm²; the site: 1; the bond: to *N (a back bond); the atom's end groups: Cl₂; the atom's bonds to the solid: 2; the earlier steps: 1 × HCl)", "sort": "a molecule breaks one of a surface atom's bonds", "series": [{"series": "A molecule breaks one of a surface atom's bonds (the etchant: HCl; the surface: β-Si₃N₄(0001) with 6.0 NH₂ and 6.0 NH per nm²; the site: 1; the bond: to *N (a back bond); the atom's end groups: Cl₂; the atom's bonds to the solid: 2; the earlier steps: 1 × HCl)", "what_changes": "the proton's relay", "here": "H₂O"}, {"series": "A molecule breaks one of a surface atom's bonds (the etchant: HCl; the proton's relay: H₂O; the atom's end groups: Cl₂; the atom's bonds to the solid: 2; the earlier steps: 1 × HCl; the kind of bond: one to the solid)", "what_changes": "the surface and its site", "here": "β-Si₃N₄(0001) with 6.0 NH₂ and 6.0 NH per nm²; site 1; (*N)₂SiCl₂; bond to *N (a back bond)"}, {"series": "A molecule breaks one of a surface atom's bonds (the etchant: HCl; the proton's relay: H₂O; the surface: β-Si₃N₄(0001) with 6.0 NH₂ and 6.0 NH per nm²; the site: 1; the atom's end groups at first: Cl; the kind of bond: one to the solid; the earlier steps' gas: HCl)", "what_changes": "the number of earlier steps on that atom, and where an atom has unlike bonds the one that breaks", "here": "1, (*N)₂SiCl₂, bond to *N (a back bond)"}, {"series": "A molecule breaks one of a surface atom's bonds (the etchant: HX; the proton's relay: H₂O; the surface: β-Si₃N₄(0001) with 6.0 NH₂ and 6.0 NH per nm²; the site: 1; the bond: to *N (a back bond); the atom's end groups: X₂; the atom's bonds to the solid: 2; the earlier steps: 1 × HX)", "what_changes": "the halogen X", "here": "Cl"}], "method": "The structures were to be converged with r²SCAN+rVV10 on a slab, in VASP 6.6.1, after any search for them with a learned potential.", "no_result": "The potential found no product of an earlier step that holds together. ", "run_times": ["r²SCAN+rVV10 relaxation in VASP, with the learned potential PET-MAD choosing the steps (157 atoms): 665 s on 16 vCPUs (AMD EPYC).", "r²SCAN+rVV10 single point in VASP, after a rough start in RPBE (157 atoms): 310 s on 32 vCPUs (AMD EPYC).", "search for the lowest product with the learned potential PET-MAD and D3(BJ), 2 runs (159 atoms): 622 to 628 s each on 16 vCPUs (AMD EPYC)."]}